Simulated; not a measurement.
{"formula": "SrLa2Si2", "space_group": "P4/mbm", "property": "orbital make-up of the electronic states", "method": {"name": "r²SCAN, with Löwdin's projections of the states", "program": "our DFT code", "known_error": "In our tests on 61 crystals, our DFT code and VASP agreed within 0.05 eV on a centre and 1 point on a share nine times in ten, but another choice of orbitals often changes a share by 10 to 60% of itself, and typically moves a centre by 0.1 eV, or by 0.3 for an early metal's d and 0.7 for a metal's p."}, "notes": ["Our DFT code projects the states on free atoms' orbitals, made orthogonal by Löwdin's method, and our own script averages over energy, so counts and shares are approximate.", "A shell's centre is the mean energy of the middle 80% of its filled states, over all its element's atoms, and its marks are the means around their 10% and 90% points. Its count includes its share of the bonds, so a formally empty shell has one too.", "Energies are from the Fermi level, and states are counted down to −12 eV, or −17 for La 5d and Si 3p. A shell may have gaps between its marks, so its centre is a mean and needn't be a level. Weight in a distant band can pull a mark far out, and the centre too.", "Densities of states are of both spins, and are converged to about 5%, except beside narrow peaks and in dips. Those at the Fermi level are averaged over about 0.1 eV, so beside a steep edge they take in its tail.", "The rest of the states lies in shells that aren't named, such as most elements' outer s, or in no orbital, as between the atoms. Most metals' empty p shells aren't projected on, so their neighbours' counts and shares take in part of that weight.", "The empty d shell of Sr is projected on for the shares, and not for the counts.", "The d shells of Sr and La are wide enough to take in part of the neighbours' states, so their weight in the filled states and at the Fermi level can be too high.", "The f shell of La is empty in the free atom, so its count is mixed in from other states, and its weight in the filled states and at the Fermi level depends much on the projection."], "structure": {"cell": {"a": 8, "c": 4.555}, "sites": [["Sr", "2a", 0, 0, 0], ["La", "4h", 0.176, 0.676, 0.5], ["Si", "4g", 0.3934, 0.8934, 0]], "relaxed_in": "r²SCAN", "starting_structure": "a guess, made by putting other elements into another crystal's structure, and relaxing or resizing it with learned potentials"}, "values": {"filled_shells": {"La 5d": {"electrons_per_atom": 2.2, "centre_eV": -1.49, "lower_mark_eV": -5.3, "upper_mark_eV": -0.3}, "La 4f": {"electrons_per_atom": 0.1, "centre_eV": -1.17, "lower_mark_eV": -3.8, "upper_mark_eV": -0.3}, "Si 3p": {"electrons_per_atom": 3.2, "centre_eV": -1.92, "lower_mark_eV": -4.0, "upper_mark_eV": -0.7}}, "states_at_the_fermi_level_per_eV_per_atom": 0.38, "mean_states_per_eV_per_atom_in_ranges_from_the_fermi_level": {"−1.5 to 0 eV": 0.77, "−0.3 to 0 eV": 0.61, "0 to 0.3 eV": 0.43, "0 to 1.5 eV": 0.83}, "shares_at_the_fermi_level_percent": {"La 5d": 61, "Sr 4d": 13, "Si 3p": 11, "La 4f": 4, "the rest": 11}, "states_at_the_fermi_level_per_eV_per_atom_of_its_element": {"Sr 4d": 0.25, "La 5d": 0.57, "La 4f": 0.042, "Si 3p": 0.1}}, "ground_state": {"method": "r²SCAN", "program": "our DFT code", "energy_above_hull_meV_per_atom": 18, "magnetic_order": "none"}, "notes_on_the_results": {"notes": ["Within 1.5 eV of the Fermi level the density of states, per eV and atom and averaged over about 0.1 eV, is highest (1.59) at +1.10 eV. It stays above half of that from +0.68 to +1.33 eV. Within 1.5 eV of the Fermi level it is lowest (0.38) at the Fermi level."]}, "run_times": {"this_property": ["Our DFT code, r²SCAN single point with density of states, 2 runs (10 atoms, 200 k-points, 960-point k-mesh for the density of states): 19 to 21 s each on 16 vCPUs (AMD EPYC).", "Of these, the runs added for the analysis of the shells (methods run: r²SCAN) used 5.6 vCPU-minutes.", "Of these, the runs added for the analysis of the Fermi level (methods run: r²SCAN) used 5.1 vCPU-minutes.", "A calculation may also rest on runs that weren't added for it."]}}